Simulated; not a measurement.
{"series": "added HBr, on a rearranged form of bare β-Ga₂O₃(010)", "what_changes": "the coverage", "about": "These values are gathered from the members' own records, and the series may have further members that aren't given here. A pair of members is compared in the methods that have both. The methods disagree on it if two put it in opposite orders, each by more than any stated margin, and it's otherwise too close to tell if one is within that margin. Signs are counted likewise. A percentage is null where the mean size is within the margin. Agreement between methods doesn't show that they're right.", "quantities": [{"quantity": "the mean energy of HBr(g) → HBr(surface, split or whole), in eV", "methods_and_checks": ["r²SCAN+rVV10, on the lowest structures that a search on learned potentials and DFT's relaxations found. A mean or a change counts from the starting surface. RPBE, rev-vdW-DF2 and HSE06 are single points on the r²SCAN+rVV10 structures and lattice, and of those only rev-vdW-DF2 has dispersion. The cell keeps the untreated lattice, so a modified layer can be strained. Energies have no zero-point, thermal or spin–orbit terms, and none is a barrier. These values haven't been checked against measurements. The starting surface is a rearranged form, which a search with nothing added found below the surface as it was first made."], "members": [{"member": "0.7 per nm², or 1/2 for each (1×1) cell of the unreconstructed face", "note": "The added atoms lie on the surface, and break none of its back bonds. Still whole: 0 of the 1 HBr.", "r²SCAN+rVV10": -2.57, "RPBE": -1.8, "rev-vdW-DF2": -2.23, "HSE06": -2.35}, {"member": "2.9 per nm², or 2 for each (1×1) cell of the unreconstructed face", "note": "The added atoms lie on the surface, and break none of its back bonds. Still whole: 0 of the 4 HBr.", "r²SCAN+rVV10": -2.58, "RPBE": -1.89, "rev-vdW-DF2": -2.27, "HSE06": -2.38}, {"member": "5.1 per nm², or 7/2 for each (1×1) cell of the unreconstructed face", "note": "Back bonds broken in the cell: 14. Added atoms that lie beneath a neighbour, other than H on N, O or a halogen: 0. Atoms other than H, N, O, S and halogens that lie over 1.2 Å from the starting places that they best match: 4 Ga (up to 5.0 Å). Still whole: 0 of the 7 HBr. New bonds among the surface's own atoms: 10 Ga–O. These changes count from the rearranged start. Of the back bonds of the surface as it was first made it breaks fewer (none), so some may only undo that rearrangement.", "r²SCAN+rVV10": -2.37, "RPBE": -1.32, "rev-vdW-DF2": -2.04, "HSE06": -1.96}, {"member": "7.3 per nm², or 5 for each (1×1) cell of the unreconstructed face", "note": "Back bonds broken in the cell: 15. Added atoms that lie beneath a neighbour, other than H on N, O or a halogen: 1. Atoms other than H, N, O, S and halogens that lie over 1.2 Å from the starting places that they best match: 5 Ga (up to 5.0 Å; 1 lifted by over 1.5 Å, and at most 2.2). Still whole: 0 of the 10 HBr. New bonds among the surface's own atoms: 8 Ga–O. These changes count from the rearranged start. Of the back bonds of the surface as it was first made it breaks fewer (5), so some may only undo that rearrangement.", "r²SCAN+rVV10": -2.05, "RPBE": -1.16, "rev-vdW-DF2": -1.78, "HSE06": -1.7}, {"member": "10.2 per nm², or 7 for each (1×1) cell of the unreconstructed face", "note": "Back bonds broken in the cell: 14. Added atoms that lie beneath a neighbour, other than H on N, O or a halogen: 2. Atoms other than H, N, O, S and halogens that lie over 1.2 Å from the starting places that they best match: 4 Ga (up to 4.3 Å; 3 lifted by over 1.5 Å, and at most 3.6). Still whole: 0 of the 14 HBr. New bonds among the surface's own atoms: 3 Ga–O. These changes count from the rearranged start. Of the back bonds of the surface as it was first made it breaks fewer (9), so some may only undo that rearrangement. Formed, and still on the surface: 1 H₂O (1 bonded to an atom of the surface).", "r²SCAN+rVV10": -1.69, "RPBE": -0.96, "rev-vdW-DF2": -1.5, "HSE06": -1.4}], "agreement": {"margin": 0.03, "all methods": {"on_each_member's_sign": {"agree": 5, "disagree": 0}, "on_each_pair's_order": {"agree": 9, "disagree": 0, "too_close_to_tell": 1}}, "RPBE against r²SCAN+rVV10": {"on_each_member's_sign": {"agree": 5, "disagree": 0}, "on_each_pair's_order": {"agree": 9, "disagree": 0, "too_close_to_tell": 1}, "mean_difference": 0.826, "mean_absolute_difference_as_percent_of_the_mean_size": 36.7, "mean_absolute_difference_in_changes_between_members_as_percent_of_their_mean_size": 38.3}, "rev-vdW-DF2 against r²SCAN+rVV10": {"on_each_member's_sign": {"agree": 5, "disagree": 0}, "on_each_pair's_order": {"agree": 9, "disagree": 0, "too_close_to_tell": 1}, "mean_difference": 0.288, "mean_absolute_difference_as_percent_of_the_mean_size": 12.8, "mean_absolute_difference_in_changes_between_members_as_percent_of_their_mean_size": 15.7}, "HSE06 against r²SCAN+rVV10": {"on_each_member's_sign": {"agree": 5, "disagree": 0}, "on_each_pair's_order": {"agree": 9, "disagree": 0, "too_close_to_tell": 1}, "mean_difference": 0.294, "mean_absolute_difference_as_percent_of_the_mean_size": 13.1, "mean_absolute_difference_in_changes_between_members_as_percent_of_their_mean_size": 23.9}}}, {"quantity": "the rise of the vacuum level over the slab's inside, in eV", "methods_and_checks": [{"for": ["0.7 per nm², or 1/2 for each (1×1) cell of the unreconstructed face", "2.9 per nm², or 2 for each (1×1) cell of the unreconstructed face"], "about": "r²SCAN+rVV10, on the lowest structures that a search on learned potentials and DFT's relaxations found. A mean or a change counts from the starting surface. RPBE, rev-vdW-DF2 and HSE06 are single points on the r²SCAN+rVV10 structures and lattice, and of those only rev-vdW-DF2 has dispersion. The cell keeps the untreated lattice, so a modified layer can be strained. Energies have no zero-point, thermal or spin–orbit terms, and none is a barrier. These values haven't been checked against measurements. The starting surface is a rearranged form, which a search with nothing added found below the surface as it was first made."}, {"for": ["5.1 per nm², or 7/2 for each (1×1) cell of the unreconstructed face", "7.3 per nm², or 5 for each (1×1) cell of the unreconstructed face", "10.2 per nm², or 7 for each (1×1) cell of the unreconstructed face"], "about": "r²SCAN+rVV10, on the lowest structures that a search on learned potentials and DFT's relaxations found. A mean or a change counts from the starting surface. RPBE, rev-vdW-DF2 and HSE06 are single points on the r²SCAN+rVV10 structures and lattice, and of those only rev-vdW-DF2 has dispersion. The cell keeps the untreated lattice, so a modified layer can be strained. Energies have no zero-point, thermal or spin–orbit terms, and none is a barrier. These values haven't been checked against measurements. The starting surface is a rearranged form, which a search with nothing added found below the surface as it was first made. A rebuilt layer's shift of levels depends on the structure that its search ended in, which all the methods share. In 76 such layers a second search moved it by a mean 22% (0.24 eV) in r²SCAN+rVV10, and by up to 2 eV, with a change of sign. It moved 78 plain overlayers' shifts by a mean 4%, and seven of those by 0.05 to 0.5 eV."}], "members": [{"member": "0.7 per nm², or 1/2 for each (1×1) cell of the unreconstructed face", "r²SCAN+rVV10": -0.29, "RPBE": -0.27, "rev-vdW-DF2": -0.29, "HSE06": -0.29}, {"member": "2.9 per nm², or 2 for each (1×1) cell of the unreconstructed face", "r²SCAN+rVV10": -0.09, "RPBE": -0.04, "rev-vdW-DF2": -0.15, "HSE06": -0.07}, {"member": "5.1 per nm², or 7/2 for each (1×1) cell of the unreconstructed face", "r²SCAN+rVV10": -0.46, "RPBE": -0.41, "rev-vdW-DF2": -0.52, "HSE06": -0.47}, {"member": "7.3 per nm², or 5 for each (1×1) cell of the unreconstructed face", "r²SCAN+rVV10": -0.02, "RPBE": 0.03, "rev-vdW-DF2": -0.11, "HSE06": -0.01}, {"member": "10.2 per nm², or 7 for each (1×1) cell of the unreconstructed face", "r²SCAN+rVV10": 0.21, "RPBE": 0.26, "rev-vdW-DF2": 0.12, "HSE06": 0.24}], "agreement": {"margin": 0.03, "all methods": {"on_each_member's_sign": {"agree": 4, "disagree": 0, "too_close_to_tell": 1}, "on_each_pair's_order": {"agree": 10, "disagree": 0}}, "RPBE against r²SCAN+rVV10": {"on_each_member's_sign": {"agree": 4, "disagree": 0, "too_close_to_tell": 1}, "on_each_pair's_order": {"agree": 10, "disagree": 0}, "mean_difference": 0.044, "mean_absolute_difference_as_percent_of_the_mean_size": 20.6, "mean_absolute_difference_in_changes_between_members_as_percent_of_their_mean_size": 3.7}, "rev-vdW-DF2 against r²SCAN+rVV10": {"on_each_member's_sign": {"agree": 4, "disagree": 0, "too_close_to_tell": 1}, "on_each_pair's_order": {"agree": 10, "disagree": 0}, "mean_difference": -0.06, "mean_absolute_difference_as_percent_of_the_mean_size": 28.0, "mean_absolute_difference_in_changes_between_members_as_percent_of_their_mean_size": 13.0}, "HSE06 against r²SCAN+rVV10": {"on_each_member's_sign": {"agree": 4, "disagree": 0, "too_close_to_tell": 1}, "on_each_pair's_order": {"agree": 10, "disagree": 0}, "mean_difference": 0.01, "mean_absolute_difference_as_percent_of_the_mean_size": 6.5, "mean_absolute_difference_in_changes_between_members_as_percent_of_their_mean_size": 6.2}}}, {"quantity": "the energy to take off H₂O(g), in eV", "methods_and_checks": ["r²SCAN+rVV10. Each value is one local removal from the lowest structure that a search found, with ligands from within 5 Å. What stays behind was only relaxed, so a value is an upper bound, and can jump by several eV between members with the atom that was within reach and how well its hole heals. All the methods share those structures, so their agreement doesn't make such a jump a trend in etching. None has been checked against a measurement. RPBE, rev-vdW-DF2 and HSE06 are single points on the r²SCAN+rVV10 structures and lattice, and of those only rev-vdW-DF2 has dispersion. The cell keeps the untreated lattice, so a modified layer can be strained. Energies have no zero-point, thermal or spin–orbit terms, and none is a barrier."], "members": [{"member": "2.9 per nm², or 2 for each (1×1) cell of the unreconstructed face", "note": "Bonds cut: 2 Ga–O and 1 O–H. It had 1 of its 2 ligands, and took 1 from other atoms.", "r²SCAN+rVV10": 2.08, "RPBE": 1.46, "rev-vdW-DF2": 1.77, "HSE06": 1.92}, {"member": "5.1 per nm², or 7/2 for each (1×1) cell of the unreconstructed face", "note": "Bonds cut: 2 Ga–O and 1 O–H. It had 1 of its 2 ligands, and took 1 from other atoms.", "r²SCAN+rVV10": 2.44, "RPBE": 1.19, "rev-vdW-DF2": 2.01, "HSE06": 1.99}, {"member": "7.3 per nm², or 5 for each (1×1) cell of the unreconstructed face", "note": "Bonds cut: 2 Ga–O and 1 O–H. It had 1 of its 2 ligands, and took 1 from other atoms.", "r²SCAN+rVV10": 2.3, "RPBE": 1.23, "rev-vdW-DF2": 1.93, "HSE06": 1.97}, {"member": "10.2 per nm², or 7 for each (1×1) cell of the unreconstructed face", "note": "Bonds cut: 1 Ga–O. It had 2 of its 2 ligands already.", "r²SCAN+rVV10": 1.6, "RPBE": 0.58, "rev-vdW-DF2": 1.36, "HSE06": 1.15}], "agreement": {"margin": 0.03, "all methods": {"on_each_member's_sign": {"agree": 4, "disagree": 0}, "on_each_pair's_order": {"agree": 3, "disagree": 3}}, "RPBE against r²SCAN+rVV10": {"on_each_member's_sign": {"agree": 4, "disagree": 0}, "on_each_pair's_order": {"agree": 3, "disagree": 3}, "mean_difference": -0.99, "mean_absolute_difference_as_percent_of_the_mean_size": 47.0, "mean_absolute_difference_in_changes_between_members_as_percent_of_their_mean_size": 70.8}, "rev-vdW-DF2 against r²SCAN+rVV10": {"on_each_member's_sign": {"agree": 4, "disagree": 0}, "on_each_pair's_order": {"agree": 6, "disagree": 0}, "mean_difference": -0.338, "mean_absolute_difference_as_percent_of_the_mean_size": 16.0, "mean_absolute_difference_in_changes_between_members_as_percent_of_their_mean_size": 23.0}, "HSE06 against r²SCAN+rVV10": {"on_each_member's_sign": {"agree": 4, "disagree": 0}, "on_each_pair's_order": {"agree": 5, "disagree": 0, "too_close_to_tell": 1}, "mean_difference": -0.348, "mean_absolute_difference_as_percent_of_the_mean_size": 16.5, "mean_absolute_difference_in_changes_between_members_as_percent_of_their_mean_size": 36.1}}}, {"quantity": "the energy to take off GaBr₃(g), in eV", "methods_and_checks": ["r²SCAN+rVV10. Each value is one local removal from the lowest structure that a search found, with ligands from within 5 Å. What stays behind was only relaxed, so a value is an upper bound, and can jump by several eV between members with the atom that was within reach and how well its hole heals. All the methods share those structures, so their agreement doesn't make such a jump a trend in etching. None has been checked against a measurement. RPBE, rev-vdW-DF2 and HSE06 are single points on the r²SCAN+rVV10 structures and lattice, and of those only rev-vdW-DF2 has dispersion. The cell keeps the untreated lattice, so a modified layer can be strained. Energies have no zero-point, thermal or spin–orbit terms, and none is a barrier."], "members": [{"member": "5.1 per nm², or 7/2 for each (1×1) cell of the unreconstructed face", "note": "Bonds cut: 4 Ga–O and 2 Ga–Br. It had 1 of its 3 ligands, and took 2 from other atoms.", "r²SCAN+rVV10": 4.34, "RPBE": 1.57, "rev-vdW-DF2": 3.6, "HSE06": 3.09}, {"member": "7.3 per nm², or 5 for each (1×1) cell of the unreconstructed face", "note": "Bonds cut: 1 Ga–O. It had 3 of its 3 ligands already. With the rest in its lowest known form it would be 1.37 eV in r²SCAN+rVV10.", "r²SCAN+rVV10": 1.53, "RPBE": 0.02, "rev-vdW-DF2": 1.26, "HSE06": 0.7}, {"member": "10.2 per nm², or 7 for each (1×1) cell of the unreconstructed face", "note": "Bonds cut: 1 Ga–Br. It had 3 of its 3 ligands already.", "r²SCAN+rVV10": 1.14, "RPBE": -0.56, "rev-vdW-DF2": 0.94, "HSE06": 0.16}], "agreement": {"margin": 0.03, "all methods": {"on_each_member's_sign": {"agree": 1, "disagree": 1, "too_close_to_tell": 1}, "on_each_pair's_order": {"agree": 3, "disagree": 0}}, "RPBE against r²SCAN+rVV10": {"on_each_member's_sign": {"agree": 1, "disagree": 1, "too_close_to_tell": 1}, "on_each_pair's_order": {"agree": 3, "disagree": 0}, "mean_difference": -1.99, "mean_absolute_difference_as_percent_of_the_mean_size": 85.3, "mean_absolute_difference_in_changes_between_members_as_percent_of_their_mean_size": 39.4}, "rev-vdW-DF2 against r²SCAN+rVV10": {"on_each_member's_sign": {"agree": 3, "disagree": 0}, "on_each_pair's_order": {"agree": 3, "disagree": 0}, "mean_difference": -0.403, "mean_absolute_difference_as_percent_of_the_mean_size": 17.3, "mean_absolute_difference_in_changes_between_members_as_percent_of_their_mean_size": 16.9}, "HSE06 against r²SCAN+rVV10": {"on_each_member's_sign": {"agree": 3, "disagree": 0}, "on_each_pair's_order": {"agree": 3, "disagree": 0}, "mean_difference": -1.02, "mean_absolute_difference_as_percent_of_the_mean_size": 43.7, "mean_absolute_difference_in_changes_between_members_as_percent_of_their_mean_size": 13.1}}}]}